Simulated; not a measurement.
{"property": "nucleation of a metal on a surface: a small cluster, flat against heaped", "metal": "Pd", "atoms": 4, "substrate": "bare θ-TaN(0001), ending in Ta", "series": ["Pd clusters on bare θ-TaN(0001), ending in Ta, by the number of atoms", "Clusters of 4 atoms on bare θ-TaN(0001), ending in Ta, by the metal", "Clusters of 4 Pd atoms, by the substrate"], "slab": "The slab was cut from the bulk crystal, with 7 atomic layers, and Ta outermost on both sides. The lowest 3 are held at the bulk's places. Its cell has 84 atoms. θ-TaN has the structure of WC, and isn't the usual hexagonal phase, ε. Barrier films are mostly cubic or amorphous.", "method": "Plane-wave PAW DFT, with a dipole correction, a 3×3 k-mesh and 0.15 eV of Gaussian smearing, from which the energies are extrapolated to none. PBEsol (cutoff 510 eV) chose the structures. r²SCAN+rVV10 (510 eV) and RPBE (510 eV) relaxed those again wherever they give a value, with no wider search. All are on r²SCAN+rVV10's lattice. In the DFT code each final energy had a search for lower electronic states with collinear spins, which doesn't try every magnetic order. There is no spin–orbit, zero-point or thermal term, and no vibrations were calculated. The free atom is in each method's lowest state, which needn't be the real atom's.", "search": "The learned potentials PET-MAD-S v1.6.0 and PET-OMat-S v1.0.0 (with D3) and a third one relaxed 466 random, grown and altered starts, and any that split or came within 4.3 Å of its periodic image was dropped. PBEsol at 450 eV on a 2×2 k-mesh shifted off Γ began to relax 12 of their low structures, and went on with 4, of which 3 had the full settings. A potential also chose some of the relaxations' steps, but every structure here ends on DFT's own forces (at most 0.06 eV/Å, or 0.08 in the other relaxed methods).", "definitions": "A cluster is heaped if an atom sits on top of others, or stands over 1.2 Å above one and clearly further from the slab, so an upright one counts. Any other is called flat, and can be tilted, puckered or even three-dimensional. Either may be a saddle. One under which a bond of the slab has parted counts apart, as reacted. Reactions, alloying and defects weren't searched for. But for their difference, the energies are of the lower of flat and heaped, and a positive binding is a gain.", "known_errors": "This method missed our own marks against measurements. In r²SCAN+rVV10, dimers' binding on metals had a median error of 47% (0.09 eV; always guessing the measured median gives 34%), too strong in 6 of 14, with the right sign in 10 of 11 changes over 0.1 eV. Lone atoms' binding, nearly all on metals, had a median error of 26% (0.53 eV; always guessing the measured median gives 15%), too strong in 21 of 26, with the right sign in 48 of 62 changes over 0.1 eV. Whether the flat cluster of six is the lower gave the observed wetting in 50 of 59 pairs, and wrongly said 'wets' in 9 and 'does not wet' in 0, while guessing that metals alone are wetted gets 50. No nitride, silica or passivated face was among these. A search of twice the effort from another seed, on 25 random pairs of this sort, ended over 0.1 eV lower for 8 of 129 structures and as much higher for 1 (by at most 1.2 eV, or 11% of that one's binding against free atoms). It found 6 forms that the first hadn't, and missed 3. With a denser mesh (and a metal one layer thicker) or a wider sheet, the binding per atom of 12 clusters of four against free atoms moved by at most 0.09 eV (2%). Heaped less flat moved by at most 0.11 eV (10% of its mean size), but for one case whose new search missed the lowest heap, by 2.0 eV.", "doubts": ["Bulk Pd is magnetic in r²SCAN+rVV10 and RPBE, which the real metal isn't.", "Some of these results are doubtful; see the notes after them."], "energies_eV": {"heaped less flat, for the whole cluster (positive if flat is lower)": {"PBEsol": 2.67, "r²SCAN+rVV10": 2.84, "RPBE": 2.5}, "binding per atom, against lone adatoms": {"PBEsol": 0.04, "r²SCAN+rVV10": 0.06, "RPBE": -0.04}, "binding of the last atom, against a lone adatom": {"PBEsol": 0.07, "r²SCAN+rVV10": 0.11, "RPBE": -0.05}, "energy per atom over the bulk metal": {"PBEsol": -1.02, "r²SCAN+rVV10": -1.01, "RPBE": -1.21}, "binding per atom, against free atoms": {"PBEsol": 5.46, "r²SCAN+rVV10": 5.45, "RPBE": 4.3}, "binding against two clusters, of 2 and 2 atoms": {"PBEsol": 0.17, "r²SCAN+rVV10": 0.26, "RPBE": 0.04}}, "agreement_on_the_sign": {"heaped less flat, for the whole cluster (positive if flat is lower)": "all 3 methods agree", "binding per atom, against lone adatoms": "too close to tell, as a value is within 0.04 eV of zero"}, "structures_in_PBEsol": {"surface_cell_ang": [[10.15, 0.0], [-5.07, 8.79]], "flat": {"shape": "a line", "raised_atoms": 0, "distances_between_neighbours_ang": [2.85, 2.9, 2.91], "each_atom's_nearest_in_the_slab_ang": ["Ta 2.57, Ta 2.59, Ta 2.66", "Ta 2.59, Ta 2.63, Ta 2.66", "Ta 2.59, Ta 2.62, Ta 2.66", "Ta 2.57, Ta 2.59, Ta 2.66"], "heights_over_the_clean_slab's_highest_atom_but_H_ang": [1.97, 2.0, 2.0, 1.97], "largest_move_of_a_slab_atom_but_H_ang": 0.05, "bader_charge_e": -2.63, "atoms'_Hirshfeld_moments_muB": [0.0, 0.0, 0.0, 0.0], "moment_of_the_cell_muB": 0.0, "work_function_eV": 4.06, "binding_within_the_cluster_lifted_off_and_frozen_eV": 2.99, "binding_of_that_frozen_cluster_to_the_slab_eV": 18.86, "distance_to_its_periodic_image_ang": 5.1, "atoms_from_its_middle_ang": ["Pd 0.01 4.33 -0.02", "Pd -0.01 1.43 0.02", "Pd 0.00 -1.43 0.02", "Pd 0.00 -4.33 -0.02"], "nearest_slab_atoms_ang": ["Ta 1.67 4.38 -1.97", "Ta 1.67 -4.38 -1.97", "Ta -0.94 -2.93 -1.97", "Ta -0.94 2.92 -1.97", "Ta 1.67 -1.45 -1.96", "Ta 1.67 1.45 -1.96", "Ta -0.96 0.00 -1.97", "Ta -0.91 5.88 -1.97", "Ta -0.90 -5.88 -1.97"]}, "heaped": {"shape": "three-dimensional", "raised_atoms": 1, "distances_between_neighbours_ang": [2.62, 2.62, 2.63, 2.82, 2.82, 2.82], "each_atom's_nearest_in_the_slab_ang": ["Ta 2.60, Ta 2.60, Ta 2.69", "Ta 2.59, Ta 2.60, Ta 2.69", "Ta 4.39", "Ta 2.59, Ta 2.60, Ta 2.68"], "heights_over_the_clean_slab's_highest_atom_but_H_ang": [2.0, 2.0, 4.06, 2.0], "largest_move_of_a_slab_atom_but_H_ang": 0.05, "bader_charge_e": -1.93, "atoms'_Hirshfeld_moments_muB": [0.0, 0.0, 0.0, 0.0], "moment_of_the_cell_muB": 0.0, "work_function_eV": 4.59, "binding_within_the_cluster_lifted_off_and_frozen_eV": 7.3, "binding_of_that_frozen_cluster_to_the_slab_eV": 11.87, "distance_to_its_periodic_image_ang": 7.8, "atoms_from_its_middle_ang": ["Pd -0.81 -1.41 -0.51", "Pd -0.81 1.41 -0.51", "Pd 0.00 0.00 1.54", "Pd 1.63 0.00 -0.51"], "nearest_slab_atoms_ang": ["Ta 0.86 1.49 -2.49", "Ta 0.86 -1.49 -2.49", "Ta -1.72 0.00 -2.49", "Ta 3.43 0.00 -2.50", "Ta -1.72 2.97 -2.50", "Ta -1.72 -2.97 -2.50"]}}, "lone_adatom": {"binding_against_the_free_atom_eV": {"PBEsol": 5.42, "r²SCAN+rVV10": 5.38, "RPBE": 4.34}, "in_PBEsol": {"each_atom's_nearest_in_the_slab_ang": ["Ta 2.59, Ta 2.59, Ta 2.59"], "heights_over_the_clean_slab's_highest_atom_but_H_ang": [1.95], "largest_move_of_a_slab_atom_but_H_ang": 0.04, "bader_charge_e": -0.7, "atoms'_Hirshfeld_moments_muB": [0.0], "moment_of_the_cell_muB": 0.0, "work_function_eV": 4.7}}, "free_atom's_unpaired_electrons": {"PBEsol": 0.0, "r²SCAN+rVV10": 0.0, "RPBE": 0.0}, "bulk_metal_cohesive_energy_eV": {"PBEsol": 4.44, "r²SCAN+rVV10": 4.44, "RPBE": 3.09}, "clean_slab_in_PBEsol": {"work_function_eV": 5.13}, "other_runs": "Those of the lone adatom, the clean slab and the other references are in this pair's record of two atoms, and each smaller cluster's in its own.", "notes_on_the_results": {"doubts": ["With 4 Pd a learned potential gave a lower structure that came too near its periodic image, such as an endless chain, so a larger cell may hold a lower and longer shape.", "The program questioned the state or energy of the lone adatom in r²SCAN+rVV10 (unconfirmed_state), the flat cluster of 3 in r²SCAN+rVV10 (unconfirmed_state) and the clean slab in r²SCAN+rVV10 (lower_energy_magnetic_state, unconfirmed_state).", "The clean slab is magnetic in r²SCAN+rVV10, which may be an artefact, and the energies there include whatever of that magnetism the metal quenches."]}, "run_times": ["relaxations with a learned potential, and not DFT, 5 runs (88 atoms): 1 to 16 s each on one shared H100.", "search for a cluster's structures on the learned potential PET-MAD-S v1.6.0 (88 atoms): 435 s on 8 vCPUs (AMD EPYC).", "search for a cluster's structures on the learned potential PET-OMat-S v1.0.0 (88 atoms): 425 s on 8 vCPUs (AMD EPYC).", "PBEsol points of a first look at a cluster, in the DFT code, 6 runs (88 atoms): 80 to 510 s each on 8 vCPUs (AMD EPYC, AMD EPYC 9755, Intel Xeon).", "PBEsol points of a first look at a cluster (first steps chosen on PET-MAD-S v1.6.0, corrected to them), in the DFT code, 3 runs (88 atoms): 91 to 154 s each on 8 vCPUs (AMD EPYC, Intel Xeon).", "PBEsol points of a first look at a cluster (first steps chosen on PET-OMat-S v1.0.0, corrected to them), in the DFT code, 3 runs (88 atoms): 106 to 216 s each on 8 vCPUs (AMD EPYC, Intel Xeon).", "PBEsol points that relax a cluster, with the search for lower states (first steps chosen on PET-OMat-S v1.0.0, corrected to them), in the DFT code (88 atoms): 1,361 s on 16 vCPUs (AMD EPYC 9755).", "PBEsol points that relax a cluster, with the search for lower states (first steps chosen on PET-MAD-S v1.6.0, corrected to them), in the DFT code, 2 runs (88 atoms): 1,084 to 2,075 s each on 16 vCPUs (Intel Xeon, Intel Xeon Platinum 8259CL).", "r²SCAN+rVV10 points that relax a cluster, with the search for lower states (first steps chosen on PET-OMat-S v1.0.0, corrected to them), in the DFT code (88 atoms): 2,969 s on 16 vCPUs (AMD EPYC).", "RPBE points that relax a cluster, with the search for lower states (first steps chosen on PET-OMat-S v1.0.0, corrected to them), in the DFT code (88 atoms): 815 s on 16 vCPUs (AMD EPYC).", "PBEsol single points of a cluster lifted off its slab, with the search for lower states, in the DFT code, 2 runs (4 atoms): 25 to 55 s each on 8 vCPUs (AMD EPYC 9755).", "r²SCAN+rVV10 points that relax a cluster, with the search for lower states (first steps chosen on PET-MAD-S v1.6.0, corrected to them), in the DFT code (88 atoms): 4,440 s on 16 vCPUs (Intel Xeon).", "RPBE points that relax a cluster, with the search for lower states (first steps chosen on PET-MAD-S v1.6.0, corrected to them), in the DFT code (88 atoms): 2,616 s on 16 vCPUs (Intel Xeon Platinum 8259CL)."]}